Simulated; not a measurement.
{"material": "amorphous Sb₁₆Ge₈Si₅Se₇₁", "family": "chalcogenide glasses", "design": {"Ge": 8, "As": 0, "Sb": 16, "Si": 5, "Ga": 0, "chalcogens": {"Se": 100}}, "nominal_atomic_percent": {"Sb": 16, "Ge": 8, "Si": 5, "Se": 71.0}, "method": "One small cell of this glass. Two learned potentials were used, both NEPs fitted to r²SCAN-D3. The second is the first, fitted further with 1,739 structures of Sb with S, Se or Te. The second quenched this cell from the melt, at the density of its own larger glasses. The first's quench, which is also among the runs, only gave the glass's own record its density. r²SCAN-D3 in the DFT code relaxed the atoms without spin, with the volume held, and HSE06 was run on the result. A gap lies between a cell's highest filled and lowest empty levels at Γ. The gap without tail states leaves about four orbitals per hundred atoms out of each band. The formation energy is from the elements' crystals, with no correction. The quench is many orders of magnitude faster than any real melt's, and the glass has no hydrogen or pores, so a deposited film may be denser or lighter. This composition may crystallise or unmix when it is really melted. The potentials' structures are approximate, which can leave the gaps a little too narrow, and the second's haven't been compared with measurements.", "check_against_measurements": "None of these values has been checked against measurements.", "atoms_in_the_cell": {"Ge": 7, "Sb": 12, "Se": 56, "Si": 4}, "shows_crystalline_order": false, "formation_energy_ev_per_atom": -0.167, "r2scan_gap_ev": null, "r2scan_gap_without_tail_states_ev": 1.661, "hse06_gap_ev": null, "hse06_gap_without_tail_states_ev": 2.183, "relaxation": {"converged": true, "largest_force_left_ev_per_angstrom": 0.05}, "structure_from_the_learned_potential": {"cubic_cell_side_angstrom": 13.58, "positions_angstrom": {"Ge": [[5.216, 1.067, 10.576], [1.152, 5.122, 9.179], [2.983, 5.562, 6.684], [5.357, 13.392, 7.071], [0.283, 1.958, 2.209], [11.473, 12.529, 12.088], [6.975, 5.333, 4.426]], "Sb": [[5.232, 1.981, 4.553], [6.703, 7.514, 13.167], [4.614, 6.507, 3.665], [9.989, 7.445, 3.621], [0.95, 9.414, 7.254], [8.366, 2.601, 12.026], [6.015, 9.605, 5.316], [9.541, 1.622, 6.304], [13.237, 2.405, 11.622], [1.271, 9.23, 1.559], [7.742, 11.245, 11.333], [0.309, 6.022, 3.024]], "Se": [[5.238, 5.583, 0.714], [4.722, 9.289, 13.123], [11.931, 3.337, 1.975], [11.365, 13.44, 0.716], [9.012, 9.171, 10.353], [6.502, 3.699, 1.385], [10.015, 0.758, 3.918], [0.898, 6.358, 11.234], [1.638, 5.035, 0.96], [10.76, 3.818, 5.594], [8.83, 4.645, 8.853], [3.459, 4.621, 8.804], [10.97, 5.699, 11.734], [3.662, 10.75, 5.591], [5.994, 3.223, 11.15], [11.913, 7.924, 5.328], [4.372, 11.351, 7.777], [3.008, 7.825, 0.135], [2.622, 8.929, 9.19], [5.795, 8.818, 2.901], [9.664, 2.634, 9.721], [9.525, 10.014, 3.512], [6.658, 3.593, 6.04], [10.483, 6.15, 9.466], [2.989, 4.332, 4.681], [8.284, 6.987, 5.548], [0.125, 13.44, 1.058], [6.642, 13.336, 5.097], [2.915, 1.193, 9.929], [4.716, 7.235, 6.266], [11.764, 10.149, 12.304], [0.536, 11.932, 7.897], [8.662, 10.676, 0.136], [3.655, 1.315, 6.52], [0.53, 10.13, 11.948], [8.323, 4.426, 2.671], [0.148, 1.673, 4.545], [0.695, 6.21, 7.049], [6.59, 0.223, 0.447], [6.177, 6.657, 10.74], [2.293, 2.503, 11.814], [12.763, 7.695, 1.357], [12.795, 11.565, 4.507], [13.248, 13.497, 10.867], [6.77, 0.348, 8.899], [2.387, 2.92, 1.659], [9.013, 5.065, 12.823], [5.033, 13.064, 12.394], [9.534, 13.065, 10.817], [7.06, 8.303, 9.317], [13.312, 3.244, 9.153], [11.833, 0.795, 7.288], [7.101, 11.788, 1.547], [10.383, 10.99, 7.014], [12.596, 8.69, 8.896], [1.915, 7.989, 3.81]], "Si": [[11.156, 10.064, 5.081], [0.727, 8.467, 10.355], [12.245, 12.242, 6.631], [11.613, 2.378, 4.049]]}}, "structure_relaxed_by_dft": {"cubic_cell_side_angstrom": 13.58, "positions_angstrom": {"Ge": [[5.538, 1.099, 10.781], [1.233, 4.934, 9.186], [2.905, 5.257, 6.635], [5.455, 13.287, 7.306], [0.229, 2.136, 1.525], [11.586, 12.404, 12.117], [6.967, 5.085, 4.329]], "Sb": [[5.263, 1.662, 4.615], [6.26, 7.943, 13.247], [4.637, 6.34, 3.724], [9.742, 7.569, 3.919], [0.994, 9.449, 7.348], [8.493, 3.13, 11.968], [5.924, 9.223, 5.699], [9.741, 1.656, 5.983], [13.466, 2.216, 11.442], [1.217, 9.499, 1.905], [7.884, 11.12, 11.909], [0.183, 6.344, 3.522]], "Se": [[4.909, 5.907, 0.686], [4.412, 9.748, 13.572], [11.588, 2.928, 1.151], [12.272, 12.617, 0.842], [8.658, 9.173, 10.331], [6.491, 4.124, 0.894], [9.88, 0.553, 3.602], [0.818, 6.124, 11.202], [0.683, 5.662, 1.062], [10.684, 3.812, 4.796], [9.405, 4.166, 8.393], [3.523, 4.449, 8.757], [11.054, 5.785, 11.201], [3.672, 10.571, 5.879], [6.156, 3.375, 10.83], [11.538, 7.998, 5.76], [4.455, 11.27, 7.985], [2.616, 8.183, 0.048], [2.545, 8.885, 9.369], [5.94, 8.672, 3.237], [9.939, 2.463, 9.87], [9.132, 10.089, 4.164], [6.82, 3.292, 5.888], [10.94, 5.976, 8.852], [2.916, 4.093, 4.637], [8.245, 6.537, 5.749], [0.733, 0.1, 0.375], [6.734, 13.111, 5.333], [3.273, 0.673, 10.237], [4.833, 6.784, 6.391], [11.442, 10.043, 11.889], [0.85, 12.044, 7.794], [9.128, 10.717, 0.594], [3.798, 1.257, 6.696], [0.145, 9.536, 12.336], [8.278, 4.55, 2.369], [0.007, 1.707, 3.821], [0.72, 6.042, 7.117], [7.035, 0.366, 0.945], [5.528, 7.067, 10.926], [2.494, 2.296, 11.846], [12.615, 8.087, 1.891], [12.72, 11.394, 4.578], [13.096, 13.372, 10.57], [6.925, 0.02, 9.158], [1.969, 3.667, 0.93], [8.772, 5.723, 11.753], [5.267, 0.109, 12.953], [9.462, 13.097, 11.3], [6.404, 8.881, 9.673], [13.561, 2.968, 8.975], [12.248, 1.068, 6.74], [7.258, 11.749, 1.692], [10.592, 11.369, 7.363], [12.56, 8.742, 8.968], [1.986, 8.173, 3.999]], "Si": [[10.989, 10.198, 5.456], [0.63, 8.293, 10.422], [12.513, 12.417, 6.64], [11.398, 2.222, 3.32]]}}, "notes_on_the_results": {"why_null": "Values of r2scan_gap_ev and hse06_gap_ev that aren't known to be sound are left out."}, "run_times": ["the first learned potential's quench at 0.5 K/ps in LAMMPS, 4 melts to a run, 4 runs (400 atoms): 5,887 to 6,100 s each on 4 vCPUs (AMD EPYC).", "the second learned potential's quench at 0.5 K/ps in LAMMPS, 16 melts to a run: 5,983 s on 16 vCPUs (AMD EPYC).", "the second learned potential's quench of small cells in LAMMPS, 6 cells to a run: 122 s on 8 vCPUs (AMD EPYC).", "r²SCAN-D3 relaxation of the atoms in the DFT code, 6 cells to a run: 990 s on 16 vCPUs (Intel Xeon).", "HSE06 single point, 6 cells to a run: 171 s on 16 vCPUs (AMD EPYC).", "r²SCAN-D3 single point, 6 cells to a run: 71 s on 16 vCPUs (AMD EPYC)."]}